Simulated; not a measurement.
{"material": "P-62m TaN(11-20) on P-4m2 InGaSb₂(001) [zincblende (100)]", "family": "metals on semiconductors and insulators", "design": {"substrate": "InGaSb2", "film": "TaN", "fit": 1}, "method": "One abrupt interface between two stoichiometric slabs in vacuum, at 0 K, with the film strained to the substrate. Indices are on the axes of each space group's standard setting. Each crystal was relaxed beforehand in r²SCAN+rVV10 in VASP. The learned potential PET-MAD ranked its faces and endings, and with D3 chose the arrangement, and but for magnetic metals and some other magnets set the film's thinning and inner displacements and each slab's far face, which DFT holds as they are. r²SCAN+rVV10 in our DFT code (PAW, 480 eV, dipole correction) relaxed up to 6 Å on each side of the interface, and the same atoms of each slab alone, for up to three pairs of endings. The values are those of the pair with the highest work of separation less the cost of its two cuts, which is the potential's less what the bare slabs gain in DFT. That pair's bare film is then compared, by its shape, with a table, made once beforehand, of the substrates that this library's calculations relaxed for the same cut of its face. Here the most like of them lies clearly above the lowest in a cell that tiles this one, of those with no more paired anions. So the film is also started from that lowest slab, strained to fit, and relaxed and run in the same way as the search's. It ends 0.33 J/m² lower, so the work of separation, the film's bare levels and the dipole are that film's. Band edges are those of the unstrained bulk crystals in HSE06, plus any spin–orbit shift, lined up by the atoms' potentials in each slab's middle, and followed to the interface along any field there. The spin–orbit shifts of InGaSb₂ are HSE06's own, on that build. They're how far the whole zone's edges move, against the mean potential, when the coupling is turned on.", "check_against_measurements": {"summary": "The barriers were compared with published measurements on 249 pairs, whatever face was measured and with a pair's two barriers related by its measured gap, and were 0.45 eV off for electrons and 0.53 for holes (root mean square), with the largest misses on wide gaps. Their differences between two substrates under one metal beat predicting none, though for electrons only narrowly without the gaps of over 5 eV, but those between two metals on one substrate didn't: they were 0.44 eV off against 0.38, though 70% of those measured at 0.2 eV or more had the right sign. The works were compared with those of 62 pairs, mostly from liquid drops on ceramics or glass and then raised by 28% (the median by which the solid metals' calculated surface energies exceed their liquids' measured surface tensions), and were 0.76 J/m² too high on average, most of all on nitrides, SiC and diamond, and their differences were worse than predicting none (1.04 against 0.54 J/m²). The dipole is unchecked. Where two metals' barriers were calculated to differ by 0.65 eV or more, the measured difference was typically a third of that, so a ranking of metals is the calculation's, and may not hold in real contacts. The 25 electron barriers that were calculated at 0.6 eV or less, with 1.5 eV or more for holes, were 0.5 eV too low on average. About a fifth of the library was added after this comparison: most of its magnets, ordered alloys and semimetals, every crystal of over 24 atoms, and those with Pr, Nd or a noble gas. Eleven electron barriers with those metals, seven of them Cr's, were then 0.77 eV off, or 0.43 without Cr on BN, which was 2.2 eV too low. Three more were stopped unfinished.", "properties": {"electron barrier": {"bar": "missed, with an error in a change of substrate of 0.63 eV, against a bar of 0.40 and 1.31 for predicting no change", "least_change_taken_as_resolved": "0.65 eV"}, "hole barrier": {"bar": "missed, with an error in a change of substrate of 0.80 eV, against a bar of 0.40 and 1.71 for predicting no change", "least_change_taken_as_resolved": "0.8 eV"}}, "failed": {"a barrier's change between two metals on one substrate": "an error of 0.44 eV, against a bar of 0.40 and 0.38 for predicting no change", "work of separation": "an error in a change of 1.04 J/m², against a bar of 0.45 and 0.54 for predicting no change"}}, "known_limit": "Against measurements of liquid metals on crystals with a gap, this method's works of separation did worse than predicting no change. They are those of ideal, clean faces, and can be many times the measured ones, above all on diamond, SiC and nitrides.", "warnings": ["Under this face, InGaSb₂'s ordered cell has planes with unlike shares of In and Ga, where a random alloy's are alike. So its bare levels and the values belong to this ordering and ending, and needn't be the alloy's.", "InGaSb₂ is a small ordered cell, which stands for a crystal whose mixed atoms are usually disordered. Its gap and band edges may differ from a random one's by a few tenths of an eV.", "Nothing tests how far the two crystals would react in time, or whether this interface could be grown. Other faces, endings or oxygen contents can give very different values."], "caution": "Some of these results are doubtful; see the notes after them.", "substrate": {"formula": "InGaSb2", "space_group": "P-4m2", "lattice_lengths_A": [4.445, 4.445, 6.388], "face": "(001)", "cells_in_the_ending": 2, "outer_planes_before_relaxing": "Ga, Sb₂ at 1.5 Å", "on_the_relaxed_bare_face": "each element's outermost atom lies at a depth of 0.0 Å for Sb, 0.0 Å for Ga and 1.8 Å for In", "hse06_gap_eV": 0.08, "r2scan_rvv10_gap_without_spin_orbit_coupling_eV": 0.06, "spin_orbit_coupling_included": true, "bare_ionisation_energy_eV": 4.33, "bare_electron_affinity_eV": 4.25}, "film": {"formula": "TaN", "space_group": "P-62m", "lattice_lengths_A": [5.193, 5.193, 2.905], "face": "(11-20)", "cells_in_the_ending": 1, "outer_planes_before_relaxing": "N₂, N at 0.5 Å, Ta₃ at 1.0 Å, N₂ at 2.6 Å", "on_the_relaxed_bare_face": "each element's outermost atom lies at a depth of 0.0 Å for N and 0.6 Å for Ta", "note": "The lattice lengths are the unstrained crystal's, and the bare levels the strained film's.", "bare_work_function_eV": 5.13}, "fit": "3 cells of TaN(11-20) on 4 of InGaSb₂(001), with [0001] along [010], in 79.0 Å² and 154 atoms; the film is strained by +2.0% and −1.2% in the plane and +0.0% along its normal", "values": {"electron_barrier_eV": null, "hole_barrier_eV": null, "work_of_separation_J_per_m2": null, "shortest_distance_across_A": 1.95, "interface_dipole_eV": null}, "standard_errors": {"electron_barrier_eV": null, "hole_barrier_eV": null, "work_of_separation_J_per_m2": null, "shortest_distance_across_A": 0.16, "interface_dipole_eV": null}, "definitions": {"electron_barrier_eV": "The substrate's conduction edge less the Fermi level.", "hole_barrier_eV": "The Fermi level less the substrate's valence edge.", "work_of_separation_J_per_m2": "The energy to part the interface into two relaxed slabs, with the film still strained.", "shortest_distance_across_A": "The shortest distance between an atom of the substrate and one of the film.", "interface_dipole_eV": "How far joining raises the film's levels against the substrate's, from where a common vacuum level puts them.", "standard_errors": "Rough allowances for tied endings or joined cells, a field in a slab, charge in r²SCAN's bands or a semimetal's gap on the k-mesh. They aren't statistical, and leave out the method's own error."}, "search": ["InGaSb₂(001) is made neutral by a partly filled outer plane, and ends, before relaxing and in 2 cells of its face, in Ga, Sb₂ at 1.5 Å", "TaN ends, before relaxing and in one cell of its face, in N₂, N at 0.5 Å, Ta₃ at 1.0 Å, N₂ at 2.6 Å", "InGaSb₂'s indices are on its ordered cell's axes, and its (001) is the (100) face of its parent zincblende"], "other_endings": null, "bonding": "shortest distance across 1.95 Å (N–Ga, the film's atom first); contacts within 1.17 times their covalent radii and 0.7 Å of both atoms' shortest: N–Ga 3.8 per nm² at 1.95–2.13 Å, Ta–Sb 1.3 per nm² at 3.59 Å", "structure": {"cell_A": [[0.0, 8.889, 0.0], [-8.889, 0.0, 0.0], [0.0, 0.0, 50.4]], "symbols": "Ga Sb Sb In In Sb Sb Ga Ga Sb Sb In In Sb Sb Ga Ga Sb Sb In In Sb Sb Ga Ga Sb Sb In In Sb Sb Ga Ga Sb Sb In In Sb Sb Ga Ga Sb Sb In In Sb Sb Ga Ga Sb Sb In In Sb Sb Ga Ga Sb Sb In In Sb Sb Ga Ta Ta Ta N N N Ta Ta Ta N N N Ta Ta Ta N N N Ta Ta Ta N N N Ta Ta Ta N N N Ta Ta Ta N N N Ta Ta Ta N N N Ta Ta Ta N N N Ta Ta Ta N N N Ta Ta Ta N N N Ta Ta Ta N N N Ta Ta Ta N N N Ta Ta Ta N N N Ta Ta Ta N N N Ta Ta Ta N N N", "substrate_atoms": 64, "positions_from_the_learned_potential_A": [[-2.22, 6.67, 6.86], [-6.67, 4.73, 6.88], [-2.22, 4.17, 6.87], [-8.89, 0.0, 8.66], [-0.0, 4.45, 8.66], [-0.0, 6.67, 10.39], [-8.88, 2.23, 10.39], [-2.22, 6.67, 11.86], [-2.22, 2.22, 11.86], [-6.67, 4.44, 13.35], [-2.22, 4.44, 13.35], [0.0, 0.0, 15.05], [0.0, 4.44, 15.05], [0.0, 6.67, 16.76], [0.0, 2.22, 16.76], [-2.22, 6.67, 18.25], [-2.22, 2.22, 18.25], [-6.67, 4.44, 19.73], [-2.22, 4.44, 19.73], [0.0, 0.0, 21.44], [0.0, 4.44, 21.44], [0.0, 6.67, 23.15], [0.0, 2.22, 23.15], [-2.22, 6.67, 24.64], [-2.22, 2.22, 24.64], [-6.72, 4.46, 26.1], [-2.17, 4.44, 26.11], [-0.0, 8.84, 27.93], [-8.89, 4.48, 27.94], [-0.07, 6.66, 29.73], [-8.8, 2.21, 29.63], [-2.49, 2.21, 30.12], [-6.67, 2.22, 6.86], [-2.22, 0.28, 6.88], [-6.66, 8.61, 6.87], [-4.44, 4.45, 8.66], [-4.44, 0.0, 8.66], [-4.45, 2.23, 10.39], [-4.44, 6.67, 10.39], [-6.67, 2.22, 11.86], [-6.67, 6.67, 11.86], [-2.22, 0.0, 13.35], [-6.67, 0.0, 13.35], [-4.44, 4.44, 15.05], [-4.44, 0.0, 15.05], [-4.44, 2.22, 16.76], [-4.44, 6.67, 16.76], [-6.67, 2.22, 18.25], [-6.67, 6.67, 18.25], [-2.22, 0.0, 19.73], [-6.67, 0.0, 19.73], [-4.44, 4.44, 21.44], [-4.44, 0.0, 21.44], [-4.44, 2.22, 23.15], [-4.44, 6.67, 23.15], [-6.67, 2.22, 24.64], [-6.67, 6.67, 24.64], [-2.18, 0.0, 26.1], [-6.72, 8.88, 26.1], [-4.45, 4.49, 27.75], [-4.45, 8.85, 27.75], [-4.95, 2.22, 29.33], [-3.93, 6.67, 29.41], [-6.34, 6.67, 30.44], [-4.49, 8.16, 43.54], [-1.53, 6.68, 43.16], [-7.46, 6.68, 43.15], [-0.05, 8.16, 43.3], [-2.92, 8.16, 42.33], [-6.07, 8.16, 42.33], [-0.04, 8.16, 40.91], [-5.96, 6.68, 40.74], [-3.01, 6.68, 40.74], [-4.49, 8.16, 40.17], [-7.24, 8.16, 39.78], [-1.73, 8.16, 39.79], [-4.48, 8.16, 38.18], [-1.52, 6.68, 38.17], [-7.44, 6.68, 38.17], [-0.04, 8.16, 37.62], [-2.73, 8.16, 37.15], [-6.23, 8.16, 37.15], [-0.03, 8.16, 35.53], [-5.94, 6.68, 35.6], [-3.02, 6.68, 35.6], [-4.48, 8.16, 34.97], [-7.11, 8.17, 34.59], [-1.83, 8.14, 34.62], [-4.5, 8.16, 32.92], [-1.61, 6.68, 32.95], [-7.47, 6.68, 33.05], [-0.05, 8.19, 32.71], [-2.74, 8.2, 32.1], [-6.28, 8.11, 31.99], [-4.49, 5.2, 43.54], [-1.53, 3.72, 43.16], [-7.46, 3.72, 43.15], [-0.05, 5.2, 43.3], [-2.92, 5.2, 42.33], [-6.07, 5.2, 42.33], [-0.04, 5.2, 40.91], [-5.96, 3.72, 40.74], [-3.01, 3.72, 40.74], [-4.49, 5.2, 40.17], [-7.24, 5.2, 39.78], [-1.73, 5.2, 39.79], [-4.48, 5.2, 38.18], [-1.52, 3.72, 38.17], [-7.44, 3.72, 38.17], [-0.04, 5.2, 37.62], [-2.73, 5.2, 37.15], [-6.23, 5.2, 37.15], [-0.03, 5.2, 35.53], [-5.95, 3.72, 35.59], [-3.02, 3.72, 35.6], [-4.48, 5.2, 34.97], [-7.11, 5.19, 34.59], [-1.83, 5.22, 34.62], [-4.5, 5.21, 32.93], [-1.55, 3.74, 33.04], [-7.38, 3.72, 32.98], [-0.05, 5.18, 32.71], [-2.74, 5.16, 32.1], [-6.28, 5.25, 31.99], [-4.49, 2.24, 43.54], [-1.53, 0.76, 43.16], [-7.46, 0.75, 43.15], [-0.05, 2.23, 43.3], [-2.92, 2.24, 42.33], [-6.07, 2.23, 42.33], [-0.04, 2.24, 40.91], [-5.96, 0.75, 40.74], [-3.01, 0.75, 40.74], [-4.49, 2.24, 40.17], [-7.24, 2.24, 39.78], [-1.73, 2.24, 39.79], [-4.48, 2.24, 38.18], [-1.52, 0.76, 38.17], [-7.44, 0.76, 38.17], [-0.04, 2.24, 37.62], [-2.73, 2.24, 37.15], [-6.23, 2.24, 37.15], [-0.04, 2.24, 35.53], [-5.95, 0.75, 35.59], [-3.02, 0.76, 35.6], [-4.49, 2.24, 34.97], [-7.13, 2.24, 34.61], [-1.85, 2.24, 34.6], [-4.49, 2.24, 32.94], [-1.55, 0.74, 33.04], [-7.38, 0.76, 32.98], [-0.03, 2.24, 32.71], [-2.68, 2.24, 32.05], [-6.25, 2.23, 32.1]], "relaxed_positions_A": [[-2.22, 6.67, 6.86], [-6.67, 4.73, 6.88], [-2.22, 4.17, 6.87], [-8.89, 0.0, 8.66], [0.0, 4.45, 8.66], [-0.0, 6.67, 10.39], [-8.88, 2.23, 10.39], [-2.22, 6.67, 11.86], [-2.22, 2.22, 11.86], [-6.67, 4.44, 13.35], [-2.22, 4.44, 13.35], [0.0, 0.0, 15.05], [0.0, 4.44, 15.05], [0.0, 6.67, 16.76], [0.0, 2.22, 16.76], [-2.22, 6.67, 18.25], [-2.22, 2.22, 18.25], [-6.67, 4.44, 19.73], [-2.22, 4.44, 19.73], [0.0, 0.0, 21.44], [0.0, 4.44, 21.44], [0.0, 6.67, 23.15], [0.0, 2.22, 23.15], [-2.22, 6.67, 24.64], [-2.22, 2.22, 24.64], [-6.71, 4.46, 26.11], [-2.21, 4.43, 26.12], [-0.01, 8.79, 27.87], [-8.9, 4.54, 27.88], [-0.09, 6.67, 29.72], [-8.83, 2.22, 29.51], [-2.52, 2.22, 30.17], [-6.67, 2.22, 6.86], [-2.22, 0.28, 6.88], [-6.66, 8.61, 6.87], [-4.44, 4.45, 8.66], [-4.44, 0.0, 8.66], [-4.45, 2.23, 10.39], [-4.44, 6.67, 10.39], [-6.67, 2.22, 11.86], [-6.67, 6.67, 11.86], [-2.22, 0.0, 13.35], [-6.67, 0.0, 13.35], [-4.44, 4.44, 15.05], [-4.44, 0.0, 15.05], [-4.44, 2.22, 16.76], [-4.44, 6.67, 16.76], [-6.67, 2.22, 18.25], [-6.67, 6.67, 18.25], [-2.22, 0.0, 19.73], [-6.67, 0.0, 19.73], [-4.44, 4.44, 21.44], [-4.44, 0.0, 21.44], [-4.44, 2.22, 23.15], [-4.44, 6.67, 23.15], [-6.67, 2.22, 24.64], [-6.67, 6.67, 24.64], [-2.21, 0.01, 26.12], [-6.7, 8.87, 26.11], [-4.47, 4.51, 27.79], [-4.47, 8.83, 27.79], [-5.03, 2.22, 29.39], [-3.9, 6.67, 29.5], [-6.34, 6.68, 30.5], [-4.48, 8.16, 43.61], [-1.52, 6.68, 43.24], [-7.44, 6.68, 43.23], [-0.03, 8.16, 43.37], [-2.9, 8.16, 42.41], [-6.05, 8.16, 42.41], [-0.02, 8.16, 40.99], [-5.94, 6.68, 40.81], [-2.99, 6.68, 40.81], [-4.47, 8.16, 40.25], [-7.22, 8.16, 39.86], [-1.71, 8.16, 39.86], [-4.46, 8.16, 38.26], [-1.5, 6.68, 38.25], [-7.43, 6.68, 38.25], [-0.02, 8.16, 37.7], [-2.72, 8.16, 37.23], [-6.21, 8.16, 37.23], [-0.02, 8.16, 35.65], [-5.95, 6.68, 35.66], [-2.97, 6.68, 35.65], [-4.46, 8.16, 35.09], [-7.15, 8.17, 34.65], [-1.78, 8.16, 34.66], [-4.46, 8.15, 33.05], [-1.56, 6.68, 32.99], [-7.45, 6.68, 33.1], [-0.02, 8.2, 32.57], [-2.72, 8.19, 32.15], [-6.23, 8.1, 32.08], [-4.48, 5.2, 43.61], [-1.52, 3.72, 43.24], [-7.44, 3.72, 43.23], [-0.03, 5.2, 43.37], [-2.9, 5.2, 42.41], [-6.05, 5.2, 42.41], [-0.02, 5.2, 40.99], [-5.94, 3.72, 40.81], [-2.99, 3.72, 40.81], [-4.47, 5.2, 40.25], [-7.22, 5.2, 39.86], [-1.71, 5.2, 39.86], [-4.46, 5.2, 38.26], [-1.5, 3.72, 38.25], [-7.43, 3.72, 38.25], [-0.02, 5.2, 37.7], [-2.72, 5.2, 37.23], [-6.21, 5.2, 37.23], [-0.02, 5.2, 35.65], [-5.95, 3.72, 35.65], [-2.98, 3.72, 35.66], [-4.46, 5.2, 35.09], [-7.15, 5.19, 34.65], [-1.78, 5.2, 34.66], [-4.46, 5.21, 33.05], [-1.52, 3.75, 33.06], [-7.39, 3.72, 33.02], [-0.02, 5.16, 32.57], [-2.72, 5.17, 32.16], [-6.23, 5.26, 32.08], [-4.48, 2.23, 43.61], [-1.52, 0.75, 43.24], [-7.44, 0.75, 43.23], [-0.03, 2.23, 43.37], [-2.9, 2.24, 42.41], [-6.05, 2.23, 42.41], [-0.02, 2.24, 40.99], [-5.94, 0.75, 40.81], [-2.99, 0.75, 40.81], [-4.47, 2.23, 40.25], [-7.22, 2.23, 39.86], [-1.71, 2.23, 39.86], [-4.46, 2.24, 38.26], [-1.5, 0.75, 38.25], [-7.43, 0.75, 38.25], [-0.02, 2.24, 37.7], [-2.72, 2.24, 37.23], [-6.21, 2.24, 37.23], [-0.02, 2.24, 35.64], [-5.95, 0.75, 35.65], [-2.98, 0.75, 35.66], [-4.47, 2.24, 35.09], [-7.14, 2.24, 34.67], [-1.79, 2.24, 34.66], [-4.49, 2.24, 33.05], [-1.52, 0.73, 33.06], [-7.39, 0.75, 33.02], [-0.01, 2.24, 32.6], [-2.69, 2.24, 32.11], [-6.23, 2.24, 32.16]], "largest_force_eV_per_A": 0.035}, "notes_on_the_results": {"warnings": ["InGaSb₂'s bare levels, and so the dipole, are those of its partly filled plane, and may be far from a real surface's. So may the line-up, where the crystals hardly bond.", "Spin–orbit coupling may close or invert InGaSb₂'s gap, so its edges may be out by a few tenths of an eV.", "The Fermi level has reached r²SCAN's own valence band, whose carriers hold it back, so the barriers are less sure. The edges are read just behind the relaxed atoms.", "Alone, the slab of InGaSb₂ has rearranged, moving an atom of Ga by 1.4 Å. Its bare levels are that slab's, and the work is measured against it.", "Alone, the slab of TaN has rearranged, moving an atom of Ta by 1.5 Å. Its bare levels are that slab's, and the work is measured against it.", "The joined cell is the search's own, and wasn't started again from the lower bare film, so it may not be the lowest. A lower one would have a higher work, and could have another line-up and dipole.", "The comparison with measurements had each search's own bare slabs and joined cell, so it doesn't test a work that is found this way.", "The comparison with measurements had no search of the whole zone, and took every spin–orbit shift from r²SCAN, so it doesn't test how the edges of InGaSb₂ are found here.", "Another pair of endings ties with the first, in this ranking or in the potential's alone, so its values could have come first."], "why_null": "Values of work_of_separation_J_per_m2, electron_barrier_eV, hole_barrier_eV, interface_dipole_eV and other_endings that aren't known to be sound are left out."}, "run_times": ["structure search with the learned potential PET-MAD and D3 (154 atoms): 347 s on 16 vCPUs (AMD EPYC).", "r²SCAN+rVV10 potentials and edges of a bulk crystal in our DFT code (4 atoms): 4 s on 16 vCPUs (AMD EPYC).", "HSE06 band edges of a bulk crystal in our DFT code (4 atoms): 6 s on 16 vCPUs (AMD EPYC).", "r²SCAN+rVV10 relaxation of a slab in our DFT code, 5 runs (64 to 154 atoms): 65 to 724 s each on 16 vCPUs (AMD EPYC, Intel Xeon).", "r²SCAN+rVV10 single point of a slab in our DFT code, 2 runs (154 atoms): 291 to 304 s each on 60 vCPUs (Intel Xeon).", "r²SCAN+rVV10 single point of a slab in our DFT code, 3 runs (64 to 90 atoms): 42 to 96 s each on 16 vCPUs (AMD EPYC).", "r²SCAN+rVV10 relaxation of the film that starts from the table's slab in our DFT code (90 atoms): 69 s on 16 vCPUs (Intel Xeon).", "r²SCAN+rVV10 single point of the film that starts from the table's slab in our DFT code (90 atoms): 162 s on 16 vCPUs (Intel Xeon).", "HSE06 band edges of InGaSb₂, at listed points and over the zone, in our DFT code (4 atoms): 8 s on 16 vCPUs (AMD EPYC).", "HSE06 band edges of InGaSb₂ over the zone, without and with spin–orbit coupling, each started from r²SCAN, in our DFT code (4 atoms): 70 s on 16 vCPUs (Intel Xeon)."]}